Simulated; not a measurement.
{"material": "Pm-3n W(111) on P-3m1 SnS₂(0001)", "family": "metals on semiconductors and insulators", "design": {"substrate": "SnS2", "film": "W Pm-3n", "fit": 1}, "method": "One abrupt interface between two stoichiometric slabs in vacuum, at 0 K, with the film strained to the substrate. Indices are on the axes of each space group's standard setting. Each crystal was relaxed beforehand in r²SCAN+rVV10 in VASP. The learned potential PET-MAD ranked its faces and endings, and with D3 chose the arrangement, and but for magnetic metals and some other magnets set the film's thinning and inner displacements and each slab's far face, which DFT holds as they are. r²SCAN+rVV10 in our DFT code (PAW, 480 eV, dipole correction) relaxed up to 6 Å on each side of the interface, and the same atoms of each slab alone, for up to three pairs of endings. The values are those of the pair with the highest work of separation less the cost of its two cuts, which is the potential's less what the bare slabs gain in DFT. Band edges are those of the unstrained bulk crystals in HSE06, plus any spin–orbit shift from r²SCAN in VASP, lined up by the atoms' potentials in each slab's middle, and followed to the interface along any field there.", "check_against_measurements": {"summary": "The barriers were compared with published measurements on 249 pairs, whatever face was measured and with a pair's two barriers related by its measured gap, and were 0.45 eV off for electrons and 0.53 for holes (root mean square), with the largest misses on wide gaps. Their differences between two substrates under one metal beat predicting none, though for electrons only narrowly without the gaps of over 5 eV, but those between two metals on one substrate didn't: they were 0.44 eV off against 0.38, though 70% of those measured at 0.2 eV or more had the right sign. The works were compared with those of 62 pairs, mostly from liquid drops on ceramics or glass and then raised by 28% (the median by which the solid metals' calculated surface energies exceed their liquids' measured surface tensions), and were 0.76 J/m² too high on average, most of all on nitrides, SiC and diamond, and their differences were worse than predicting none (1.04 against 0.54 J/m²). The dipole is unchecked. Where two metals' barriers were calculated to differ by 0.65 eV or more, the measured difference was typically a third of that, so a ranking of metals is the calculation's, and may not hold in real contacts. The 25 electron barriers that were calculated at 0.6 eV or less, with 1.5 eV or more for holes, were 0.5 eV too low on average. About a fifth of the library was added after this comparison: most of its magnets, ordered alloys and semimetals, every crystal of over 24 atoms, and those with Pr, Nd or a noble gas. Eleven electron barriers with those metals, seven of them Cr's, were then 0.77 eV off, or 0.43 without Cr on BN, which was 2.2 eV too low. Three more were stopped unfinished.", "properties": {"electron barrier": {"bar": "missed, with an error in a change of substrate of 0.63 eV, against a bar of 0.40 and 1.31 for predicting no change", "least_change_taken_as_resolved": "0.65 eV"}, "hole barrier": {"bar": "missed, with an error in a change of substrate of 0.80 eV, against a bar of 0.40 and 1.71 for predicting no change", "least_change_taken_as_resolved": "0.8 eV"}}, "failed": {"a barrier's change between two metals on one substrate": "an error of 0.44 eV, against a bar of 0.40 and 0.38 for predicting no change", "work of separation": "an error in a change of 1.04 J/m², against a bar of 0.45 and 0.54 for predicting no change"}}, "known_limit": "Against measurements of liquid metals on crystals with a gap, this method's works of separation did worse than predicting no change. They are those of ideal, clean faces, and can be many times the measured ones, above all on diamond, SiC and nitrides.", "warnings": ["Nothing tests how far the two crystals would react in time, or whether this interface could be grown. Other faces, endings or oxygen contents can give very different values."], "caution": "Some of these results are doubtful; see the notes after them.", "substrate": {"formula": "SnS2", "space_group": "P-3m1", "lattice_lengths_A": [3.664, 3.664, 5.928], "face": "(0001)", "cells_in_the_ending": 1, "outer_planes_before_relaxing": "S, Sn at 1.5 Å, S at 2.9 Å", "on_the_relaxed_bare_face": "each element's outermost atom lies at a depth of 0.0 Å for S and 1.5 Å for Sn", "hse06_gap_eV": 2.28, "r2scan_rvv10_gap_without_spin_orbit_coupling_eV": 1.69, "spin_orbit_coupling_included": true, "bare_ionisation_energy_eV": 7.31, "bare_electron_affinity_eV": 5.03}, "film": {"formula": "W", "space_group": "Pm-3n", "lattice_lengths_A": [5.037, 5.037, 5.037], "face": "(111)", "cells_in_the_ending": 1, "outer_planes_before_relaxing": "W, W₃ at 0.7 Å, W at 1.5 Å, W₃ at 2.2 Å", "note": "The lattice lengths are the unstrained crystal's, and the bare levels the strained film's.", "bare_work_function_eV": 4.25}, "fit": "1 cell of W(111) on 4 of SnS₂(0001), with [01-1] along [11-20], in 46.5 Å² and 80 atoms; the film is strained by +2.9% and +2.9% in the plane and −2.4% along its normal", "values": {"electron_barrier_eV": 0.54, "hole_barrier_eV": 1.75, "work_of_separation_J_per_m2": 3.97, "shortest_distance_across_A": 2.38, "interface_dipole_eV": -1.32}, "standard_errors": {"work_of_separation_J_per_m2": 0.05, "electron_barrier_eV": 0.2, "hole_barrier_eV": 0.2, "interface_dipole_eV": 0.11, "shortest_distance_across_A": 0.03}, "definitions": {"electron_barrier_eV": "The substrate's conduction edge less the Fermi level.", "hole_barrier_eV": "The Fermi level less the substrate's valence edge.", "work_of_separation_J_per_m2": "The energy to part the interface into two relaxed slabs, with the film still strained.", "shortest_distance_across_A": "The shortest distance between an atom of the substrate and one of the film.", "interface_dipole_eV": "How far joining raises the film's levels against the substrate's, from where a common vacuum level puts them.", "standard_errors": "Rough allowances for tied endings, a field in a slab, charge in r²SCAN's bands or a semimetal's gap on the k-mesh. They aren't statistical, and leave out the method's own error."}, "search": ["the learned potential PET-MAD, with D3's dispersion, relaxed 32 placings of 2 pairs of endings, and has a work of separation of 3.96 J/m² for this one", "SnS₂ ends, before relaxing and in one cell of its face, in S, Sn at 1.5 Å, S at 2.9 Å", "W ends, before relaxing and in one cell of its face, in W, W₃ at 0.7 Å, W at 1.5 Å, W₃ at 2.2 Å"], "other_endings": ["in the same DFT with W ending in W₃, W at 0.7 Å, W₃ at 1.5 Å, W at 2.2 Å, which ranks 0.11 J/m² behind: electron barrier 0.94 eV, hole barrier 1.35 eV, dipole −1.54 eV and work of separation 3.86 J/m², with a bare work function of 4.43 eV for W and W–S nearest across (its joined cell's furthest atom, of S, moved 1.86 Å; less sure, for a rearranged joined cell and the start of a reaction or of mixing)", "another pair of endings ties with the first, in this ranking or in the potential's alone, so its values could have come first"], "bonding": "shortest distance across 2.38 Å (W–S, the film's atom first); contacts within 1.17 times their covalent radii and 0.7 Å of both atoms' shortest: W–S 38.7 per nm² at 2.38–2.78 Å, W–Sn 2.2 per nm² at 3.07 Å", "structure": {"cell_A": [[7.328, 0.0, 0.0], [-3.664, 6.346, 0.0], [0.0, 0.0, 46.08]], "symbols": "S Sn S S Sn S S Sn S S Sn S S Sn S S Sn S S Sn S S Sn S S Sn S S Sn S S Sn S S Sn S S Sn S S Sn S S Sn S S Sn S W W W W W W W W W W W W W W W W W W W W W W W W W W W W W W W W", "substrate_atoms": 48, "positions_from_the_learned_potential_A": [[1.83, 1.06, 6.64], [0.0, 0.0, 8.11], [-0.0, 2.12, 9.57], [1.83, 1.06, 12.57], [0.0, 0.0, 14.03], [0.0, 2.12, 15.49], [1.83, 1.06, 18.49], [0.0, 0.0, 19.96], [0.0, 2.12, 21.42], [1.88, 0.98, 24.54], [3.62, 6.19, 25.81], [-0.0, 2.12, 28.18], [0.0, 4.23, 6.64], [-1.83, 3.18, 8.11], [-1.83, 5.29, 9.57], [0.0, 4.23, 12.57], [-1.83, 3.17, 14.03], [-1.83, 5.29, 15.49], [0.0, 4.23, 18.49], [-1.83, 3.17, 19.96], [-1.83, 5.29, 21.42], [0.05, 4.3, 24.54], [5.38, 3.29, 25.81], [-2.2, 5.43, 28.86], [5.5, 1.06, 6.64], [3.67, 0.0, 8.11], [3.66, 2.12, 9.57], [5.5, 1.06, 12.57], [3.66, 0.0, 14.03], [3.66, 2.12, 15.49], [5.5, 1.06, 18.49], [3.66, 0.0, 19.96], [3.66, 2.12, 21.42], [5.41, 1.06, 24.54], [0.0, 6.35, 26.05], [3.97, 2.35, 28.86], [3.67, 4.23, 6.64], [1.83, 3.18, 8.11], [1.83, 5.29, 9.57], [3.66, 4.23, 12.57], [1.83, 3.17, 14.03], [1.83, 5.29, 15.49], [3.66, 4.23, 18.49], [1.83, 3.17, 19.96], [1.83, 5.29, 21.42], [3.66, 4.23, 24.12], [1.99, 3.21, 25.82], [1.89, 4.9, 28.86], [-1.73, 6.02, 39.43], [1.14, 5.02, 39.44], [4.26, 1.65, 39.44], [3.66, 4.22, 39.04], [1.8, 2.03, 38.3], [-0.82, 3.71, 38.31], [6.36, 0.6, 38.3], [0.0, 6.34, 37.52], [1.88, 4.19, 36.88], [4.58, 2.7, 36.88], [-2.8, 5.78, 36.88], [-0.0, 2.11, 36.22], [1.82, 6.34, 35.47], [2.75, 1.57, 35.47], [-0.91, 4.76, 35.47], [3.66, 4.22, 34.75], [5.52, 2.11, 34.05], [0.9, 0.54, 34.05], [0.91, 3.67, 34.05], [0.0, 6.34, 33.31], [-1.87, 4.26, 32.65], [2.73, 5.76, 32.65], [2.8, 2.65, 32.64], [0.0, 2.11, 31.99], [1.89, 0.09, 31.17], [0.8, 4.75, 31.17], [4.64, 1.49, 31.17], [3.66, 4.23, 30.52], [1.7, 2.42, 29.89], [-1.13, 3.43, 29.9], [6.76, 0.49, 29.89], [-0.0, 6.34, 29.09]], "relaxed_positions_A": [[1.83, 1.06, 6.64], [0.0, 0.0, 8.11], [-0.0, 2.12, 9.57], [1.83, 1.06, 12.57], [0.0, 0.0, 14.03], [0.0, 2.12, 15.49], [1.83, 1.06, 18.49], [0.0, 0.0, 19.96], [0.0, 2.12, 21.42], [1.87, 0.98, 24.57], [3.62, 6.17, 25.84], [0.01, 2.11, 28.19], [0.0, 4.23, 6.64], [-1.83, 3.18, 8.11], [-1.83, 5.29, 9.57], [0.0, 4.23, 12.57], [-1.83, 3.17, 14.03], [-1.83, 5.29, 15.49], [0.0, 4.23, 18.49], [-1.83, 3.17, 19.96], [-1.83, 5.29, 21.42], [0.04, 4.29, 24.57], [5.37, 3.29, 25.84], [-2.17, 5.39, 28.86], [5.5, 1.06, 6.64], [3.67, 0.0, 8.11], [3.66, 2.12, 9.57], [5.5, 1.06, 12.57], [3.66, 0.0, 14.03], [3.66, 2.12, 15.49], [5.5, 1.06, 18.49], [3.66, 0.0, 19.96], [3.66, 2.12, 21.42], [5.41, 1.05, 24.58], [-0.0, 6.34, 26.09], [3.92, 2.34, 28.85], [3.67, 4.23, 6.64], [1.83, 3.18, 8.11], [1.83, 5.29, 9.57], [3.66, 4.23, 12.57], [1.83, 3.17, 14.03], [1.83, 5.29, 15.49], [3.66, 4.23, 18.49], [1.83, 3.17, 19.96], [1.83, 5.29, 21.42], [3.66, 4.23, 24.12], [2.0, 3.22, 25.84], [1.91, 4.95, 28.86], [-1.73, 6.02, 39.47], [1.14, 5.02, 39.48], [4.25, 1.66, 39.47], [3.66, 4.22, 39.08], [1.8, 2.03, 38.34], [-0.83, 3.71, 38.34], [6.36, 0.6, 38.34], [-0.0, 6.35, 37.55], [1.88, 4.19, 36.91], [4.58, 2.7, 36.92], [-2.8, 5.78, 36.92], [-0.0, 2.11, 36.26], [1.82, 6.35, 35.51], [2.75, 1.57, 35.51], [-0.91, 4.76, 35.51], [3.66, 4.23, 34.79], [5.5, 2.11, 34.1], [0.91, 0.53, 34.09], [0.91, 3.7, 34.1], [-0.0, 6.34, 33.36], [-1.86, 4.25, 32.68], [2.75, 5.78, 32.67], [2.78, 2.66, 32.67], [-0.0, 2.11, 32.05], [1.88, 0.07, 31.22], [0.83, 4.76, 31.21], [4.61, 1.51, 31.21], [3.67, 4.22, 30.53], [1.67, 2.4, 29.96], [-1.09, 3.4, 29.96], [6.75, 0.52, 29.95], [-0.0, 6.34, 29.17]], "largest_force_eV_per_A": 0.036}, "notes_on_the_results": {"warnings": ["The joined cell has rearranged, moving an atom of S in SnS₂ by 1.6 Å, and another search could end elsewhere.", "The crystals have begun to react or mix, and the values include that. These atoms have lost at least half of their shortest bonds to their own crystal, and are bonded to the other: 3 S of SnS₂ (from Sn to W) and 1 Sn of SnS₂ (from S to W)."]}, "run_times": ["structure search with the learned potential PET-MAD and D3 (80 atoms): 175 s on 16 vCPUs (AMD EPYC).", "r²SCAN+rVV10 potentials and edges of a bulk crystal in our DFT code (3 atoms): 4 s on 16 vCPUs (AMD EPYC).", "HSE06 band edges of a bulk crystal in our DFT code (3 atoms): 7 s on 16 vCPUs (Intel Xeon).", "r²SCAN+rVV10 relaxation of a slab in our DFT code, 5 runs (32 to 80 atoms): 31 to 567 s each on 16 vCPUs (AMD EPYC, Intel Xeon).", "r²SCAN+rVV10 single point of a slab in our DFT code, 5 runs (32 to 80 atoms): 40 to 496 s each on 16 vCPUs (AMD EPYC, Intel Xeon)."]}